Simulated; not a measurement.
{"material": "Pnma CaTiO₃(100) on Fm-3m PbS(110)", "family": "junctions of semiconductors and insulators", "design": {"substrate": "PbS", "film": "CaTiO3", "fit": 1}, "method": "One abrupt interface between two stoichiometric slabs in vacuum, at 0 K, with the film strained to the substrate. Indices are on the axes of each space group's standard setting. Each crystal was relaxed beforehand in r²SCAN+rVV10 in VASP. The learned potential PET-MAD ranked its faces and endings, and with D3 chose the arrangement, and but for magnetic metals and some other magnets set the film's thinning and inner displacements and each slab's far face, which DFT holds as they are. r²SCAN+rVV10 in our DFT code (PAW, 480 eV, dipole correction) relaxed up to 6 Å on each side of the interface, and the same atoms of each slab alone, for up to three pairs of endings. The values are those of the pair with the highest work of separation less the cost of its two cuts, which is the potential's less what the bare slabs gain in DFT. Band edges are those of the unstrained bulk crystals in HSE06, plus any spin–orbit shift, lined up by the atoms' potentials in each slab's middle, and followed to the interface along any field there. The spin–orbit shifts of PbS are HSE06's own, on that build. They're how far the whole zone's edges move, against the mean potential, when the coupling is turned on.", "check_against_measurements": {"summary": "The valence offsets were compared with published measurements on 103 pairs, whatever face was measured, and the conduction offsets on 40, many of them derived from measured gaps. They were 0.91 and 0.93 eV off (root mean square). Half of the valence offsets were within 0.38 eV, but 19 missed by over 1 eV, and the worst by 3.9 eV. Sorted afterwards, those with a face that is said to be made neutral by a partly filled plane, or with a warning of a field, did no better than predicting no change, and those with a gap of over 6 eV were about 1.2 eV off. The work and the dipole are unchecked. About a fifth of the library was added after this comparison: most of its magnets, ordered alloys and semimetals, every crystal of over 24 atoms, and those with Pr, Nd or a noble gas.", "properties": {"valence offset": {"bar": "missed, with a mean error in a change of 0.92 eV, against a bar of 0.35 and 1.76 for predicting no change", "least_change_taken_as_resolved": "0.95 eV"}, "conduction offset": {"bar": "missed, with a mean error in a change of 0.70 eV, against a bar of 0.35 and 1.42 for predicting no change", "least_change_taken_as_resolved": "0.95 eV"}}}, "known_limit": "Our DFT code often warns that a k-mesh, which is shifted off Γ, lacks the crystal's symmetry. For 107 bulk crystals with that warning, the HSE06 gaps were within 0.1 eV of VASP's. Its effect on the slabs is untested.", "warnings": ["Nothing tests how far the two crystals would react in time, or whether this interface could be grown. Other faces, endings or oxygen contents can give very different values."], "caution": "Some of these results are doubtful; see the notes after them.", "substrate": {"formula": "PbS", "space_group": "Fm-3m", "lattice_lengths_A": [5.944, 5.944, 5.944], "face": "(110)", "cells_in_the_ending": 1, "outer_planes_before_relaxing": "PbS, PbS at 2.1 Å", "on_the_relaxed_bare_face": "each element's outermost atom lies at a depth of 0.0 Å for Pb and 0.1 Å for S", "hse06_gap_eV": 0.3, "r2scan_rvv10_gap_without_spin_orbit_coupling_eV": 0.59, "spin_orbit_coupling_included": true, "bare_ionisation_energy_eV": 4.57, "bare_electron_affinity_eV": 4.26}, "film": {"formula": "CaTiO3", "space_group": "Pnma", "lattice_lengths_A": [5.444, 7.62, 5.363], "face": "(100)", "cells_in_the_ending": 1, "outer_planes_before_relaxing": "O₂, CaTi₂O at 1.1 Å, CaO at 1.3 Å, O₂ at 2.3 Å", "on_the_relaxed_bare_face": "each element's outermost atom lies at a depth of 0.0 Å for O, 0.6 Å for Ca and 0.9 Å for Ti", "note": "The lattice lengths are the unstrained crystal's, and the bare levels the strained film's.", "hse06_gap_eV": 3.93, "r2scan_rvv10_gap_without_spin_orbit_coupling_eV": 2.82, "spin_orbit_coupling_included": false, "bare_ionisation_energy_eV": 7.61, "bare_electron_affinity_eV": 3.68}, "fit": "2 cells of CaTiO₃(100) on 3 of PbS(110), with [010] along [1-1-2], in 75.0 Å² and 206 atoms; the film is strained by −4.0% and −4.5% in the plane and +3.4% along its normal", "values": {"valence_offset_eV": -3.09, "conduction_offset_eV": 0.53, "work_of_separation_J_per_m2": 0.52, "shortest_distance_across_A": 2.57, "interface_dipole_eV": -0.05, "alignment": "straddling (type I), with the lower conduction edge in PbS and the higher valence edge in PbS"}, "standard_errors": {}, "definitions": {"valence_offset_eV": "The film's valence edge less the substrate's.", "conduction_offset_eV": "The film's conduction edge less the substrate's.", "work_of_separation_J_per_m2": "The energy to part the interface into two relaxed slabs, with the film still strained.", "shortest_distance_across_A": "The shortest distance between an atom of the substrate and one of the film.", "interface_dipole_eV": "How far joining raises the film's levels against the substrate's, from where a common vacuum level puts them."}, "search": ["the learned potential PET-MAD, with D3's dispersion, relaxed 32 placings, and has a work of separation of 0.58 J/m² for this one", "PbS ends, before relaxing and in one cell of its face, in PbS, PbS at 2.1 Å", "CaTiO₃ ends, before relaxing and in one cell of its face, in O₂, CaTi₂O at 1.1 Å, CaO at 1.3 Å, O₂ at 2.3 Å"], "other_endings": [], "bonding": "shortest distance across 2.57 Å (O–Pb, the film's atom first); contacts within 1.17 times their covalent radii and 0.7 Å of both atoms' shortest: Ca–S 2.7 per nm² at 2.93–3.16 Å, Ti–S 1.3 per nm² at 3.03 Å, Ca–Pb 1.3 per nm² at 3.34 Å, Ti–Pb 1.3 per nm² at 3.48 Å", "structure": {"cell_A": [[4.203, 5.944, 0.0], [-8.407, 5.944, 0.0], [0.0, 0.0, 56.0]], "symbols": "Pb S Pb S Pb S Pb S Pb S Pb S Pb S Pb S Pb S Pb S Pb S Pb S Pb S Pb S Pb S Pb S Pb S Pb S Pb S Pb S Pb S Pb S Pb S Pb S Pb S Pb S Pb S Pb S Pb S Pb S Pb S Pb S Pb S O O Ca O Ti Ti O Ca O O O O Ca O Ti Ti O Ca O O O O Ca O Ti Ti O Ca O O O O Ca O Ti Ti O Ca O O O O Ca O Ti Ti O Ca O O O O Ca O Ti Ti O Ca O O O O Ca O Ti Ti O Ca O O O O Ca O Ti Ti O Ca O O O O Ca O Ti Ti O Ca O O O O Ca O Ti Ti O Ca O O O O Ca O Ti Ti O Ca O O O O Ca O Ti Ti O Ca O O O O Ca O Ti Ti O Ca O O O O Ca O Ti Ti O Ca O O", "substrate_atoms": 66, "positions_from_the_learned_potential_A": [[-4.2, 6.17, 7.05], [-4.21, 8.83, 7.12], [-2.1, 8.96, 8.96], [-2.1, 5.98, 8.89], [-4.2, 6.03, 11.27], [-4.2, 8.81, 11.29], [-2.1, 8.92, 13.29], [-2.1, 5.94, 13.29], [-4.2, 5.94, 15.39], [-4.2, 8.92, 15.39], [-2.1, 8.92, 17.49], [-2.1, 5.94, 17.49], [-4.2, 5.94, 19.59], [-4.2, 8.92, 19.59], [-2.1, 8.92, 21.7], [-2.1, 5.94, 21.7], [-4.18, 5.9, 23.72], [-4.23, 8.97, 23.7], [-2.07, 8.87, 25.86], [-2.12, 5.92, 26.07], [-4.27, 5.97, 27.82], [-4.2, 8.93, 27.6], [0.0, 0.22, 7.05], [-0.0, 2.88, 7.12], [2.1, 3.02, 8.96], [-6.3, 5.98, 8.89], [-0.0, 0.08, 11.27], [0.0, 2.87, 11.29], [2.1, 2.97, 13.29], [-6.3, 5.94, 13.29], [0.0, 0.0, 15.39], [-0.0, 2.97, 15.39], [-6.3, 8.92, 17.49], [-6.3, 5.94, 17.49], [0.0, 0.0, 19.59], [-0.0, 2.97, 19.59], [2.1, 2.97, 21.7], [-6.3, 5.94, 21.7], [4.13, 5.92, 23.74], [-0.04, 3.03, 23.69], [1.96, 2.97, 26.04], [-6.28, 5.93, 25.94], [-4.2, 11.53, 27.75], [0.06, 2.97, 28.23], [0.0, 6.17, 7.05], [-0.0, 8.83, 7.12], [-2.1, 3.02, 8.96], [2.1, 5.98, 8.89], [-0.0, 6.03, 11.27], [0.0, 8.81, 11.29], [-2.1, 2.97, 13.29], [2.1, 5.94, 13.29], [-0.0, 5.94, 15.39], [-4.2, 2.97, 15.39], [-2.1, 2.97, 17.49], [2.1, 5.94, 17.49], [-0.0, 5.94, 19.59], [-4.2, 2.97, 19.59], [-2.1, 2.97, 21.7], [2.1, 5.94, 21.7], [0.01, 5.89, 23.8], [-4.12, 3.01, 23.72], [-2.09, 2.96, 26.19], [2.07, 5.92, 25.96], [-0.1, 5.8, 28.25], [-4.28, 3.23, 27.87], [-3.12, 5.68, 48.95], [-0.88, 8.85, 48.95], [-1.18, 6.69, 48.36], [-1.63, 2.55, 48.44], [2.07, 6.71, 48.05], [-0.11, 3.62, 48.05], [-3.46, 8.3, 48.39], [-3.34, 3.76, 47.72], [-1.34, 4.92, 46.82], [0.44, 7.43, 46.82], [-3.79, 5.97, 46.39], [-1.38, 9.39, 46.39], [0.73, 5.34, 45.57], [-3.07, 3.56, 45.34], [-0.21, 8.21, 45.23], [-2.29, 5.27, 45.23], [-1.69, 7.05, 45.08], [-5.42, 5.23, 44.86], [-0.91, 4.68, 44.05], [0.8, 7.1, 44.05], [-3.4, 5.63, 43.58], [-0.93, 9.13, 43.58], [-1.25, 6.73, 42.73], [-1.67, 2.57, 42.55], [1.85, 6.78, 42.41], [-0.25, 3.81, 42.41], [-3.04, 8.0, 42.27], [-3.46, 3.85, 42.08], [-1.31, 4.95, 41.24], [0.42, 7.39, 41.23], [-3.78, 5.91, 40.77], [-1.31, 9.4, 40.77], [0.74, 5.33, 39.92], [-3.04, 3.55, 39.73], [-0.25, 8.26, 39.59], [-2.36, 5.29, 39.59], [-1.67, 7.03, 39.46], [-5.45, 5.25, 39.27], [-0.93, 4.67, 38.42], [0.8, 7.12, 38.42], [-3.4, 5.63, 37.95], [-0.93, 9.13, 37.95], [-1.25, 6.73, 37.1], [-1.67, 2.57, 36.92], [1.85, 6.78, 36.78], [-0.25, 3.81, 36.78], [-3.04, 8.0, 36.64], [-3.46, 3.85, 36.46], [-1.3, 4.93, 35.61], [0.43, 7.39, 35.63], [-3.79, 5.88, 35.13], [-1.3, 9.42, 35.13], [0.73, 5.31, 34.36], [-2.99, 3.51, 34.12], [-0.29, 8.31, 33.99], [-2.42, 5.3, 33.96], [-1.65, 7.02, 33.89], [-5.42, 5.22, 33.61], [-0.86, 4.65, 32.77], [0.86, 7.05, 32.88], [-3.33, 5.61, 32.35], [-0.89, 9.06, 32.35], [-1.38, 6.83, 31.57], [-1.47, 2.41, 31.08], [1.65, 6.76, 31.29], [-0.37, 3.98, 31.14], [-3.06, 8.04, 30.77], [-3.47, 3.75, 30.66], [-1.51, 5.01, 30.15], [0.37, 7.44, 30.26], [1.09, 2.71, 48.95], [3.33, 5.88, 48.95], [-5.38, 9.66, 48.36], [-5.83, 5.52, 48.44], [-2.13, 9.68, 48.05], [-4.31, 6.59, 48.05], [0.75, 5.33, 48.39], [-7.54, 6.73, 47.72], [-5.54, 7.89, 46.82], [-3.77, 10.4, 46.82], [0.41, 3.0, 46.39], [2.83, 6.42, 46.39], [-3.47, 8.31, 45.57], [-7.27, 6.54, 45.34], [-4.41, 11.18, 45.23], [-6.49, 8.24, 45.23], [2.51, 4.08, 45.08], [-1.21, 2.25, 44.86], [-5.12, 7.65, 44.05], [-3.4, 10.08, 44.05], [0.8, 2.66, 43.58], [3.28, 6.16, 43.58], [-5.45, 9.71, 42.73], [-5.87, 5.55, 42.55], [-2.36, 9.75, 42.41], [-4.46, 6.78, 42.41], [1.16, 5.03, 42.27], [-7.67, 6.82, 42.08], [-5.51, 7.92, 41.24], [-3.78, 10.36, 41.23], [0.42, 2.93, 40.77], [2.89, 6.43, 40.77], [-3.47, 8.3, 39.92], [-7.24, 6.52, 39.73], [-4.46, 11.24, 39.59], [-6.56, 8.26, 39.59], [2.54, 4.06, 39.46], [-1.24, 2.27, 39.27], [-5.13, 7.65, 38.42], [-3.4, 10.09, 38.42], [0.8, 2.66, 37.95], [3.28, 6.16, 37.95], [-5.45, 9.71, 37.1], [-5.87, 5.55, 36.92], [-2.36, 9.75, 36.78], [-4.46, 6.78, 36.78], [1.16, 5.03, 36.64], [-7.67, 6.82, 36.46], [-5.51, 7.91, 35.6], [-3.77, 10.36, 35.6], [0.43, 2.93, 35.11], [2.9, 6.43, 35.11], [-3.49, 8.32, 34.34], [-7.21, 6.5, 34.1], [-4.48, 11.28, 33.96], [-6.6, 8.27, 33.95], [2.6, 4.02, 33.8], [-1.21, 2.28, 33.6], [-5.09, 7.54, 32.81], [-3.28, 10.1, 32.79], [0.86, 2.69, 32.31], [3.3, 6.11, 32.32], [-5.5, 9.72, 31.42], [-5.37, 5.19, 30.79], [-2.51, 9.82, 31.14], [-4.54, 6.9, 31.17], [1.21, 5.0, 30.71], [0.65, 1.04, 30.72], [-5.73, 7.77, 30.23], [-3.77, 10.71, 30.23]], "relaxed_positions_A": [[-4.2, 6.17, 7.05], [-4.21, 8.83, 7.12], [-2.1, 8.96, 8.96], [-2.1, 5.98, 8.89], [-4.2, 6.03, 11.27], [-4.2, 8.81, 11.29], [-2.1, 8.92, 13.29], [-2.1, 5.94, 13.29], [-4.2, 5.94, 15.39], [-4.2, 8.92, 15.39], [-2.1, 8.92, 17.49], [-2.1, 5.94, 17.49], [-4.2, 5.94, 19.59], [-4.2, 8.92, 19.59], [-2.1, 8.92, 21.7], [-2.1, 5.94, 21.7], [-4.19, 5.89, 23.71], [-4.23, 8.99, 23.71], [-2.07, 8.86, 25.84], [-2.12, 5.92, 26.07], [-4.26, 5.97, 27.8], [-4.19, 8.92, 27.59], [0.0, 0.22, 7.05], [-0.0, 2.88, 7.12], [2.1, 3.02, 8.96], [-6.3, 5.98, 8.89], [-0.0, 0.08, 11.27], [0.0, 2.87, 11.29], [2.1, 2.97, 13.29], [-6.3, 5.94, 13.29], [0.0, 0.0, 15.39], [0.0, 2.97, 15.39], [-6.3, 8.92, 17.49], [-6.3, 5.94, 17.49], [0.0, 0.0, 19.59], [0.0, 2.97, 19.59], [2.1, 2.97, 21.7], [-6.3, 5.94, 21.7], [4.14, 5.9, 23.72], [-0.04, 3.04, 23.7], [1.95, 2.95, 26.04], [-6.3, 5.95, 25.97], [-4.24, 11.52, 27.74], [0.07, 2.98, 28.27], [0.0, 6.17, 7.05], [-0.0, 8.83, 7.12], [-2.1, 3.02, 8.96], [2.1, 5.98, 8.89], [-0.0, 6.03, 11.27], [0.0, 8.81, 11.29], [-2.1, 2.97, 13.29], [2.1, 5.94, 13.29], [0.0, 5.94, 15.39], [-4.2, 2.97, 15.39], [-2.1, 2.97, 17.49], [2.1, 5.94, 17.49], [0.0, 5.94, 19.59], [-4.2, 2.97, 19.59], [-2.1, 2.97, 21.7], [2.1, 5.94, 21.7], [0.01, 5.87, 23.76], [-4.1, 3.03, 23.74], [-2.1, 2.94, 26.16], [2.05, 5.93, 25.97], [-0.1, 5.8, 28.17], [-4.28, 3.22, 27.86], [-3.1, 5.67, 48.95], [-0.86, 8.84, 48.95], [-1.17, 6.68, 48.35], [-1.62, 2.54, 48.44], [2.09, 6.69, 48.04], [-0.1, 3.6, 48.04], [-3.44, 8.29, 48.38], [-3.33, 3.74, 47.71], [-1.32, 4.9, 46.81], [0.45, 7.41, 46.81], [-3.78, 5.96, 46.38], [-1.36, 9.37, 46.39], [0.74, 5.32, 45.56], [-3.05, 3.55, 45.33], [-0.19, 8.19, 45.23], [-2.27, 5.25, 45.23], [-1.68, 7.03, 45.07], [-5.4, 5.21, 44.86], [-0.9, 4.67, 44.04], [0.82, 7.09, 44.04], [-3.39, 5.62, 43.58], [-0.91, 9.12, 43.58], [-1.23, 6.72, 42.72], [-1.65, 2.56, 42.54], [1.86, 6.76, 42.4], [-0.24, 3.79, 42.4], [-3.03, 7.99, 42.26], [-3.45, 3.83, 42.08], [-1.3, 4.93, 41.23], [0.44, 7.38, 41.23], [-3.77, 5.89, 40.76], [-1.3, 9.39, 40.76], [0.75, 5.32, 39.91], [-3.03, 3.53, 39.73], [-0.24, 8.25, 39.59], [-2.34, 5.28, 39.59], [-1.65, 7.02, 39.45], [-5.43, 5.23, 39.27], [-0.92, 4.66, 38.41], [0.82, 7.11, 38.41], [-3.39, 5.62, 37.95], [-0.91, 9.12, 37.95], [-1.23, 6.72, 37.1], [-1.65, 2.56, 36.91], [1.86, 6.76, 36.77], [-0.24, 3.79, 36.78], [-3.03, 7.99, 36.64], [-3.45, 3.83, 36.45], [-1.28, 4.92, 35.62], [0.44, 7.37, 35.64], [-3.78, 5.87, 35.12], [-1.28, 9.41, 35.12], [0.74, 5.3, 34.36], [-2.98, 3.49, 34.12], [-0.27, 8.3, 33.97], [-2.4, 5.28, 33.95], [-1.64, 7.0, 33.9], [-5.41, 5.21, 33.59], [-0.86, 4.63, 32.76], [0.86, 7.04, 32.88], [-3.32, 5.59, 32.34], [-0.88, 9.04, 32.34], [-1.37, 6.81, 31.57], [-1.46, 2.4, 31.07], [1.65, 6.76, 31.27], [-0.37, 3.98, 31.09], [-3.04, 8.02, 30.77], [-3.47, 3.74, 30.63], [-1.52, 5.0, 30.16], [0.36, 7.44, 30.27], [1.1, 2.7, 48.95], [3.34, 5.86, 48.95], [-5.37, 9.65, 48.35], [-5.82, 5.51, 48.44], [-2.12, 9.66, 48.04], [-4.3, 6.57, 48.04], [0.76, 5.31, 48.38], [-7.53, 6.72, 47.71], [-5.53, 7.88, 46.81], [-3.75, 10.38, 46.81], [0.43, 2.99, 46.38], [2.84, 6.4, 46.39], [-3.46, 8.29, 45.56], [-7.26, 6.52, 45.33], [-4.4, 11.16, 45.23], [-6.48, 8.22, 45.23], [2.53, 4.06, 45.07], [-1.2, 2.24, 44.86], [-5.1, 7.64, 44.04], [-3.39, 10.06, 44.04], [0.82, 2.65, 43.58], [3.29, 6.14, 43.58], [-5.43, 9.69, 42.72], [-5.86, 5.53, 42.54], [-2.34, 9.73, 42.4], [-4.44, 6.76, 42.4], [1.18, 5.02, 42.26], [-7.65, 6.8, 42.08], [-5.5, 7.9, 41.23], [-3.77, 10.35, 41.23], [0.43, 2.92, 40.76], [2.91, 6.42, 40.76], [-3.45, 8.29, 39.91], [-7.23, 6.5, 39.73], [-4.44, 11.22, 39.59], [-6.55, 8.25, 39.59], [2.55, 4.05, 39.45], [-1.23, 2.26, 39.27], [-5.12, 7.63, 38.41], [-3.38, 10.08, 38.41], [0.82, 2.65, 37.95], [3.29, 6.14, 37.95], [-5.43, 9.69, 37.1], [-5.86, 5.53, 36.91], [-2.34, 9.73, 36.77], [-4.44, 6.76, 36.78], [1.18, 5.02, 36.64], [-7.65, 6.8, 36.45], [-5.49, 7.9, 35.61], [-3.76, 10.35, 35.61], [0.44, 2.91, 35.1], [2.92, 6.43, 35.1], [-3.48, 8.31, 34.33], [-7.19, 6.48, 34.1], [-4.47, 11.27, 33.94], [-6.6, 8.25, 33.93], [2.61, 4.01, 33.82], [-1.2, 2.27, 33.58], [-5.08, 7.53, 32.8], [-3.28, 10.08, 32.79], [0.87, 2.66, 32.31], [3.32, 6.1, 32.32], [-5.49, 9.71, 31.44], [-5.39, 5.19, 30.81], [-2.51, 9.81, 31.13], [-4.53, 6.89, 31.15], [1.22, 4.99, 30.72], [0.65, 1.04, 30.69], [-5.72, 7.77, 30.23], [-3.77, 10.69, 30.23]], "largest_force_eV_per_A": 0.067}, "notes_on_the_results": {"warnings": ["Spin–orbit coupling may close or invert PbS's gap, so its edges may be out by a few tenths of an eV.", "The slab of CaTiO₃ carries a field, by which its levels are put 0.18 eV lower at the interface than in its middle. The values are less sure for that.", "In the slab of CaTiO₃, the elements' potentials have shifted from the bulk's by amounts that differ by 0.56 eV, and their mean places its edges.", "The comparison with measurements had no search of the whole zone, and took every spin–orbit shift from r²SCAN, so it doesn't test how the edges of PbS are found here."]}, "run_times": ["structure search with the learned potential PET-MAD and D3 (206 atoms): 424 s on 16 vCPUs (AMD EPYC).", "r²SCAN+rVV10 potentials and edges of a bulk crystal in our DFT code, 2 runs (2 to 20 atoms): 5 to 10 s each on 16 vCPUs (AMD EPYC).", "HSE06 band edges of a bulk crystal in our DFT code (2 atoms): 8 s on 16 vCPUs (AMD EPYC).", "HSE06 band edges of a bulk crystal in our DFT code (20 atoms): 12 s on 60 vCPUs (AMD EPYC).", "r²SCAN+rVV10 relaxation of a slab in our DFT code, 3 runs (66 to 206 atoms): 40 to 793 s each on 16 vCPUs (AMD EPYC).", "r²SCAN+rVV10 single point of a slab in our DFT code, 3 runs (66 to 206 atoms): 33 to 451 s each on 16 vCPUs (AMD EPYC).", "HSE06 band edges of PbS, at listed points and over the zone, in our DFT code (2 atoms): 9 s on 16 vCPUs (AMD EPYC).", "HSE06 band edges of PbS over the zone, without and with spin–orbit coupling, each started from r²SCAN, in our DFT code (2 atoms): 54 s on 16 vCPUs (Intel Xeon).", "HSE06 band edges of CaTiO₃, at listed points and over the zone, in our DFT code (20 atoms): 14 s on 16 vCPUs (Intel Xeon)."]}